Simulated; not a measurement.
{"property": "how strain changes a point defect's energies", "host": "wurtzite AlN", "formula": "AlN", "defect": "Hf on a site of Al paired with Mg on a site of Al", "symbol": "Hf_Al–Mg_Al", "method": "Plane-wave PAW DFT, in a supercell of 300 sites with one k-point at Γ, Gaussian smearing of 0.01 eV and no symmetry, at 0 K and without vibrations, dispersion or spin–orbit coupling. Each charge starts from its own lowest site, structure and spin, which a search of many sites, rebonded shapes and random moves had found in r²SCAN and HSE06, without strain and with an older build. HSE06 relaxed the atoms to 0.005 eV/Å without strain, and to 0.01 at each strain of the series. DD-r²SCAN, r²SCAN and HSEsol each moved the atoms again, without strain. Each method has its own lattice and elastic constants, and its cutoff's middle is 510 eV in HSE06, 570 eV in DD-r²SCAN, 570 eV in r²SCAN and 570 eV in HSEsol. DD-r²SCAN is a dielectric-dependent global hybrid on r²SCAN, whose 23.6% of exact exchange is the inverse of r²SCAN's optical permittivity. G₀W₀ gives only the slope of the host's gap, on r²SCAN's orbitals and lattice and among 6×6×2 k-points, and warned that its gap or screening isn't converged. Each relaxed cell was searched for lower electronic states, with an open shell's net spin held. A strained one starts from the unstrained structure and magnetic order, so another form may come lower under strain. Dipoles come from the stress less the perfect supercell's, averaged over the defect's own symmetry. Charged formation energies have Kumagai and Oba's correction, with r²SCAN's static permittivity and its slope in the strain. Their dipoles take the band edge's own slope, in place of the program's estimated offset.", "known_error": "Against measurements, and as a share of their mean size, HSE06 missed the volumes of 12 dopants in Si, Ge, GaAs and diamond by 20% on average, the pressure shifts of 16 levels in Si, Ge, GaAs and InP by 19%, and the traceless dipoles of 6 defects in Si and diamond by 26%, with every clear sign right. Most of those levels' shifts are largely the band's own. No other host was checked, and so no oxide or nitride.", "definitions": "Strain and stress are positive in tension. The conventional cell's a lies along x and its b in the plane of x and y, and tensors are listed as xx, yy, zz, yz, xz and xy. The elastic dipole is minus the formation energy's slope in the strain, with the atoms' chemical potentials fixed. The relaxation volume is that energy's slope in the pressure, where 1 Å³ is 6.24 meV/GPa. It's the crystal's change of volume at a fixed number of sites. An atom's listed neighbours are only its nearest, and may leave out bonds that are over about a tenth longer. A charged defect's values depend on where its electrons go, and have the Fermi level tied to the valence band's top unless they name the conduction band. Where a strain splits either edge, dipoles and slopes take its mean, while the series takes the highest valence state and the lowest conduction one. Under biaxial strain the crystal is a film on the named plane with a free face, and under uniaxial stress a bar along the named direction with free sides, both by linear elasticity. Slopes are for the printed orientation under each equivalent plane or direction. The series takes at each sign the one that lowers the energy most, as if the defect could turn. Each charge is oriented and turned by itself, so the difference of two charges' printed slopes needn't be a level's. The values hold only for the printed form and its copies under the host's symmetry. Any form on an unlike site or along an unlike bond (basal instead of along c, or the reverse) wasn't strained, though it can lie close in energy and have slopes of the other sign.", "notes": ["r²SCAN has no value for the charge +1, since its spin was shared out differently."], "host_crystal": {"space_group": "P6_3mc", "a_b_c_Å": {"HSE06": [3.105, 3.105, 4.968], "DD-r²SCAN": [3.094, 3.094, 4.951], "r²SCAN": [3.107, 3.107, 4.979], "HSEsol": [3.093, 3.093, 4.946]}, "volume_per_atom_Å3": {"HSE06": 10.37, "DD-r²SCAN": 10.26, "r²SCAN": 10.41, "HSEsol": 10.25}, "bulk_modulus_GPa": {"HSE06": 212, "DD-r²SCAN": 220, "r²SCAN": 210, "HSEsol": 217}, "elastic_constants_in_HSE06_GPa": {"C11": 406, "C12": 140, "C13": 110, "C33": 381, "C44": 123, "C66": 133}, "band_gap_eV": {"HSE06": 5.62, "DD-r²SCAN": 6.79, "r²SCAN": 4.91, "HSEsol": 5.69}, "gap_under_pressure_meV_per_GPa": {"HSE06": 43.7, "DD-r²SCAN": 43.8, "r²SCAN": 42.1, "HSEsol": 42.6, "G₀W₀": 47.5}, "dipole_to_add_per_unit_charge_for_the_conduction_band_in_HSE06_eV": [12.2, 12.2, 4.4, 0.0, 0.0, 0.0]}, "states": [{"charge": 1, "net_spin_μB": 1, "structure_in_HSE06": {"point_group_within_0.04_Å": "m", "in_words": "One Mg has 3 N at 1.99 to 2.02 Å and 1 N at 2.18 Å, and lies on a site of Al, which in the perfect crystal has 4 neighbours at a mean 1.89 Å. One Hf has 4 N at 2.02 to 2.03 Å, and lies on a site of Al, which in the perfect crystal has 4 neighbours at a mean 1.89 Å. The largest moments, in μB, are 0.57 on N.", "nearest_atoms_Å": ["Hf 0.80 0.46 -1.25", "Mg -0.80 -0.46 1.25", "N -2.43 0.52 0.70", "N -0.77 -2.37 0.70", "N 0.89 0.52 0.76", "N 2.48 -0.52 -1.82", "N -0.90 -0.52 -1.78", "N 0.79 2.41 -1.82", "N -0.76 -0.44 3.43"]}, "Bader_charges_and_volumes_in_HSE06": "Mg +1.68 e and 5.0 Å³; Hf +2.37 e and 11.2 Å³; the perfect host's Al +2.48 e and 3.7 Å³; the perfect host's N -2.48 e and 17.0 Å³", "elastic_dipole_eV": {"HSE06": [18.2, 18.3, 15.7, 0.2, 0.3, -0.1], "DD-r²SCAN": [18.9, 19.0, 16.4, 0.2, 0.3, -0.1], "HSEsol": [18.1, 18.1, 15.4, 0.1, 0.2, -0.1]}, "relaxation_volume_Å3": {"HSE06": 13.1, "DD-r²SCAN": 13.1, "HSEsol": 12.6}, "relaxation_volume_with_the_Fermi_level_at_the_conduction_band_Å3": {"HSE06": 20.1, "DD-r²SCAN": 20.1, "HSEsol": 19.4}, "slopes_of_the_formation_energy": {"meV_per_%_of_biaxial_strain": {"(0 0 1)": {"HSE06": -274, "DD-r²SCAN": -287, "HSEsol": -269}}, "meV_per_%_of_strain_under_uniaxial_stress": {"[1 0 0], [1 1 0]": {"HSE06": -97, "DD-r²SCAN": -101, "HSEsol": -94}, "[0 1 0]": {"HSE06": -98, "DD-r²SCAN": -103, "HSEsol": -96}}}}, {"charge": 0, "net_spin_μB": 0, "structure_in_HSE06": {"point_group_within_0.1_Å": "m", "in_words": "One Hf has 4 N at 1.98 to 2.06 Å, and lies on a site of Al, which in the perfect crystal has 4 neighbours at a mean 1.89 Å. One Mg has 4 N at 1.99 to 2.07 Å, and lies on a site of Al, which in the perfect crystal has 4 neighbours at a mean 1.89 Å.", "nearest_atoms_Å": ["Mg 0.81 0.47 -1.23", "Hf -0.81 -0.47 1.23", "N 0.87 0.50 0.84", "N 0.75 2.38 -1.77", "N 2.44 -0.54 -1.77", "N -2.50 0.53 0.70", "N -0.80 -2.43 0.70", "N -0.92 -0.53 -1.67", "N -0.81 -0.47 3.30"]}, "Bader_charges_and_volumes_in_HSE06": "Hf +2.37 e and 11.2 Å³; Mg +1.68 e and 4.8 Å³", "elastic_dipole_eV": {"HSE06": [19.3, 20.0, 10.1, 0.3, 0.5, -0.6], "DD-r²SCAN": [20.0, 20.7, 10.3, 0.3, 0.5, -0.6], "r²SCAN": [18.9, 19.6, 10.1, 0.3, 0.5, -0.6], "HSEsol": [19.3, 19.9, 9.7, 0.3, 0.5, -0.6]}, "relaxation_volume_Å3": {"HSE06": 12.1, "DD-r²SCAN": 12.0, "r²SCAN": 12.1, "HSEsol": 11.7}, "slopes_of_the_formation_energy": {"meV_per_%_of_biaxial_strain": {"(0 0 1)": {"HSE06": -334, "DD-r²SCAN": -349, "r²SCAN": -329, "HSEsol": -333}}, "meV_per_%_of_strain_under_uniaxial_stress": {"[1 0 0], [1 1 0]": {"HSE06": -115, "DD-r²SCAN": -120, "r²SCAN": -113, "HSEsol": -113}, "[0 1 0]": {"HSE06": -127, "DD-r²SCAN": -133, "r²SCAN": -126, "HSEsol": -126}}}}, {"charge": -1, "net_spin_μB": 1, "structure_in_HSE06": {"point_group_within_0.04_Å": "m", "in_words": "One Mg has 4 N at 2.00 to 2.07 Å, and lies on a site of Al, which in the perfect crystal has 4 neighbours at a mean 1.89 Å. One Hf has 4 N at 2.04 to 2.12 Å, and lies 0.17 Å from a site of Al, which in the perfect crystal has 4 neighbours at a mean 1.89 Å. The largest moments, in μB, are 0.33 on Hf.", "nearest_atoms_Å": ["Hf 0.85 0.49 1.20", "Mg -0.85 -0.49 -1.20", "N -0.81 -2.41 -1.79", "N -2.49 0.50 -1.79", "N 2.46 -0.61 0.62", "N 0.70 2.44 0.62", "N 0.86 0.50 -1.71", "N -0.91 -0.53 0.87", "N 0.72 0.42 3.32"]}, "Bader_charges_and_volumes_in_HSE06": "Mg +1.68 e and 4.8 Å³; Hf +2.04 e and 12.8 Å³", "elastic_dipole_eV": {"HSE06": [24.6, 24.3, 9.3, -0.2, -0.4, 0.2], "DD-r²SCAN": [25.4, 25.1, 9.6, -0.2, -0.4, 0.2], "r²SCAN": [24.0, 23.7, 9.3, -0.2, -0.4, 0.3], "HSEsol": [24.4, 24.3, 8.4, -0.3, -0.4, 0.1]}, "relaxation_volume_Å3": {"HSE06": 14.2, "DD-r²SCAN": 14.1, "r²SCAN": 14.1, "HSEsol": 13.6}, "relaxation_volume_with_the_Fermi_level_at_the_conduction_band_Å3": {"HSE06": 7.2, "DD-r²SCAN": 7.1, "r²SCAN": 7.3, "HSEsol": 6.7}, "slopes_of_the_formation_energy": {"meV_per_%_of_biaxial_strain": {"(0 0 1)": {"HSE06": -435, "DD-r²SCAN": -450, "r²SCAN": -427, "HSEsol": -437}}, "meV_per_%_of_strain_under_uniaxial_stress": {"[1 0 0], [1 1 0]": {"HSE06": -156, "DD-r²SCAN": -162, "r²SCAN": -154, "HSEsol": -154}, "[0 1 0]": {"HSE06": -152, "DD-r²SCAN": -157, "r²SCAN": -148, "HSEsol": -153}}}}], "levels": [{"transition": "(+1/0)", "notes": ["These charges' lowest forms are different centres, on unlike sites, along unlike axes or with their parts exchanged. So this level and its shifts hold only if the defect can move from one to the other."], "above_the_valence_band_eV": {"HSE06": 0.24, "DD-r²SCAN": 0.71, "HSEsol": 0.2}, "growth_of_its_distance_from_the_valence_band_meV_per_GPa": {"HSE06": -6, "DD-r²SCAN": -7, "HSEsol": -6}, "growth_of_its_distance_from_the_conduction_band_meV_per_GPa": {"HSE06": 49, "DD-r²SCAN": 50, "HSEsol": 48}}, {"transition": "(0/-1)", "above_the_valence_band_eV": {"HSE06": 5.34, "DD-r²SCAN": 5.89, "r²SCAN": 4.74, "HSEsol": 5.37}, "growth_of_its_distance_from_the_valence_band_meV_per_GPa": {"HSE06": 13, "DD-r²SCAN": 13, "r²SCAN": 12, "HSEsol": 12}, "growth_of_its_distance_from_the_conduction_band_meV_per_GPa": {"HSE06": 31, "DD-r²SCAN": 31, "r²SCAN": 30, "HSEsol": 31}}], "agreement_of_the_methods": "Each of the defect's volumes and slopes has 3 to 4 methods. Of the 18 that aren't close to zero, they agree on every sign, and their range is a median 6% of the largest size. They agree on the order of the charges' volumes.", "series_in_HSE06": {"hydrostatic_pressure": {"volume_change_%": [-1.5, 0.0, 1.5], "pressure_GPa": [3.27, 0.0, -3.08], "band_gap_eV": [5.761, 5.623, 5.485], "charge_+1": {"change_in_formation_energy_meV": [262, 0, -256], "the_same_at_the_conduction_band_meV": [401, 0, -394], "mean_distance_from_Mg_to_its_4_nearest_N_Å": [2.029, 2.043, 2.057], "mean_distance_from_Hf_to_its_4_nearest_N_Å": [2.017, 2.023, 2.03]}, "charge_0": {"change_in_formation_energy_meV": [244, 0, -238], "mean_distance_from_Hf_to_its_4_nearest_N_Å": [2.019, 2.025, 2.031], "mean_distance_from_Mg_to_its_4_nearest_N_Å": [2.012, 2.024, 2.037]}, "charge_-1": {"change_in_formation_energy_meV": [283, 0, -279], "mean_distance_from_Mg_to_its_4_nearest_N_Å": [2.019, 2.031, 2.043], "mean_distance_from_Hf_to_its_4_nearest_N_Å": [2.06, 2.065, 2.071]}, "(+1/0)_between_different_centres_above_the_valence_band_eV": [0.217, 0.236, 0.254], "(0/-1)_above_the_valence_band_eV": [5.381, 5.342, 5.301]}, "biaxial_strain_on_(0 0 1)": {"strain_%": [-2.0, -1.0, 0.0, 1.0, 2.0], "stress_GPa": [-10.51, -5.05, 0.0, 4.65, 8.92], "volume_change_per_unit_strain": 1.42, "band_gap_eV": [6.014, 5.84, 5.623, 5.405, 5.189], "rise_of_the_valence_top_beyond_its_mean_slope_meV": [28, -2, 0, -4, -15], "charge_+1": {"change_in_formation_energy_meV": [556, 267, 0, -280, -569], "the_same_at_the_conduction_band_meV": [948, 484, 0, -497, -1003], "mean_distance_from_Mg_to_its_4_nearest_N_Å": [2.017, 2.029, 2.043, 2.056, 2.071], "mean_distance_from_Hf_to_its_4_nearest_N_Å": [2.008, 2.015, 2.023, 2.032, 2.041]}, "charge_0": {"change_in_formation_energy_meV": [649, 330, 0, -338, -680], "mean_distance_from_Hf_to_its_4_nearest_N_Å": [2.007, 2.016, 2.025, 2.035, 2.045], "mean_distance_from_Mg_to_its_4_nearest_N_Å": [1.997, 2.01, 2.024, 2.039, 2.054]}, "charge_-1": {"change_in_formation_energy_meV": [819, 432, 0, -436, -872], "mean_distance_from_Mg_to_its_4_nearest_N_Å": [2.003, 2.017, 2.031, 2.046, 2.061], "mean_distance_from_Hf_to_its_4_nearest_N_Å": [2.043, 2.054, 2.065, 2.077, 2.089]}, "(+1/0)_between_different_centres_above_the_valence_band_eV": [0.329, 0.3, 0.236, 0.178, 0.126], "(0/-1)_above_the_valence_band_eV": [5.511, 5.443, 5.342, 5.244, 5.15]}, "uniaxial_stress_along_[1 0 0]_unless_another_is_named": {"strain_%": [-1.0, 0.0, 1.0], "stress_GPa": [-3.53, 0.0, 3.35], "volume_change_per_unit_strain": 0.51, "band_gap_eV": [5.698, 5.623, 5.544], "charge_+1": {"direction": ["[1 0 0]", null, "[0 1 0]"], "change_in_formation_energy_meV": [93, 0, -102], "the_same_at_the_conduction_band_meV": [169, 0, -180], "mean_distance_from_Mg_to_its_4_nearest_N_Å": [2.038, 2.043, 2.048], "mean_distance_from_Hf_to_its_4_nearest_N_Å": [2.021, 2.023, 2.027]}, "charge_0": {"direction": ["[1 0 0]", null, "[0 1 0]"], "change_in_formation_energy_meV": [111, 0, -130], "mean_distance_from_Hf_to_its_4_nearest_N_Å": [2.022, 2.025, 2.029], "mean_distance_from_Mg_to_its_4_nearest_N_Å": [2.019, 2.024, 2.03]}, "charge_-1": {"direction": ["[0 1 0]", null, "[1 0 0]"], "change_in_formation_energy_meV": [148, 0, -159], "mean_distance_from_Mg_to_its_4_nearest_N_Å": [2.025, 2.031, 2.036], "mean_distance_from_Hf_to_its_4_nearest_N_Å": [2.06, 2.065, 2.069]}, "(+1/0)_between_different_centres_above_the_valence_band_eV": [0.255, 0.236, 0.208], "(0/-1)_above_the_valence_band_eV": [5.378, 5.342, 5.312]}}, "run_times": ["HSE06 relaxation and search for lower states of the perfect supercell, in the DFT code (300 atoms): 30 s on one H100.", "HSE06 relaxation and search for lower states, in the DFT code, 3 runs (300 atoms): 36 to 39 s each on one H100.", "HSE06 relaxations and searches for lower states under strain of the perfect supercell, in the DFT code, 4 runs (300 atoms): 50 to 97 s each on one H200.", "HSE06 relaxations and searches for lower states under strain, in the DFT code, 3 runs (300 atoms): 217 to 252 s each on one H100.", "DD-r²SCAN relaxation and search for lower states of the perfect supercell, in the DFT code (300 atoms): 43 s on one H200.", "DD-r²SCAN relaxation and search for lower states, in the DFT code, 3 runs (300 atoms): 45 to 54 s each on one H100.", "r²SCAN relaxation and search for lower states of the perfect supercell, in the DFT code (300 atoms): 66 s on 16 vCPUs (AMD EPYC).", "r²SCAN relaxation and search for lower states, in the DFT code, 3 runs (300 atoms): 231 to 350 s each on 16 vCPUs (AMD EPYC 9755, Intel Xeon Platinum 8259CL).", "HSEsol relaxation and search for lower states of the perfect supercell, in the DFT code (300 atoms): 36 s on one H200.", "HSEsol relaxation and search for lower states, in the DFT code, 3 runs (300 atoms): 46 to 49 s each on one H100."]}